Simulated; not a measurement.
{"series": "Local modes of P_Si–H_i(0) across hosts", "what_changes": "the host", "about": "These values are gathered from the members' own records, and the series may have further members that aren't given here. A pair of members is compared in the methods that have both. The methods disagree on it if two put it in opposite orders, each by more than any stated margin, and it's otherwise too close to tell if one is within that margin. Signs are counted likewise. A percentage is null where the mean size is within the margin. Agreement between methods doesn't show that they're right.", "quantities": [{"quantity": "the harmonic wavenumber of the highest local vibrational mode of the defect's light atoms and their neighbours, in cm⁻¹", "methods_and_checks": ["Plane-wave PAW DFT in VASP, by finite displacements, in cells of 64 to 224 sites. Each method relaxes the defect itself, on one fixed lattice. A mode counts as local only outside the host's phonon bands, so a defect with none may still vibrate faster than one whose mode lies in a gap between them. Another method's value is for the mode that is highest in r²SCAN, though it may not be that method's own highest. It's r²SCAN's value times their ratio, which may be from a smaller cell or fewer k-points. A small v is a vacancy. For modes of H, r²SCAN passed a check against 43 measured lines, mostly stretches, in Si, Ge, III–V and II–VI compounds and oxides. Taking the anharmonic fundamental where one is given, it was 3.3% off on average and 12% at worst, and its changes between defects in one host were 15% off, with the right sign in all 61 that were over 3%. Ten of those stretches have only a harmonic value, which was 5% too high on average. With the same anharmonic shifts, HSE06 was about 4% off (mostly too high), PBEsol 6% (mostly too low) and RPBE 3%."], "members": [{"member": "3C-SiC", "note": "In r²SCAN it lies 51% above the host's phonon bands. The light atom with the largest share is H (94%), which is nearest to P at 1.75 Å and Si at 1.83 Å.", "r²SCAN": 1456.0, "HSE06": 1472.0, "PBEsol": 1414.0, "RPBE": 1424.0}, {"member": "4H-SiC", "note": "In r²SCAN it lies 66% above the host's phonon bands. The light atom with the largest share is H (96%), which is nearest to P at 1.59 Å and Si at 1.87 Å.", "r²SCAN": 1588.0, "HSE06": 1590.0, "PBEsol": 1482.0, "RPBE": 1509.0}, {"member": "SiGe, ordered as zinc blende (the real alloy is random)", "note": "In r²SCAN it lies 327% above the host's phonon bands. The light atom with the largest share is H (98%), which is nearest to P at 1.49 Å. It's sensitive to the cell's size.", "r²SCAN": 1775.0, "PBEsol": 1576.0, "RPBE": 1643.0}, {"member": "hafnon, HfSiO₄", "note": "In r²SCAN it lies 134% above the host's phonon bands. The light atom with the largest share is H (98%), which is nearest to P at 1.39 Å.", "r²SCAN": 2618.0, "HSE06": 2654.0, "PBEsol": 2506.0, "RPBE": 2564.0}, {"member": "orthorhombic Si₂N₂O", "note": "In r²SCAN it lies 93% above the host's phonon bands. The light atom with the largest share is H (97%), which is nearest to P at 1.42 Å.", "r²SCAN": 2335.0, "HSE06": 2358.0, "PBEsol": 2252.0, "RPBE": 2319.0}, {"member": "zircon, ZrSiO₄", "note": "In r²SCAN it lies 135% above the host's phonon bands. The light atom with the largest share is H (98%), which is nearest to P at 1.39 Å.", "r²SCAN": 2597.0, "HSE06": 2629.0, "PBEsol": 2481.0, "RPBE": 2535.0}, {"member": "α-quartz SiO₂", "note": "In r²SCAN it lies 99% above the host's phonon bands. The light atom with the largest share is H (97%), which is nearest to P at 1.40 Å.", "r²SCAN": 2442.0, "HSE06": 2467.0, "PBEsol": 2363.0, "RPBE": 2423.0}, {"member": "β-Si₃N₄", "note": "In r²SCAN it lies 225% above the host's phonon bands. The light atom with the largest share is H (94%), which is nearest to N at 1.00 Å.", "r²SCAN": 3644.0, "HSE06": 3669.0, "PBEsol": 3487.0, "RPBE": 3576.0}], "agreement": {"margin": 10.0, "all methods": {"on_each_member's_sign": {"agree": 8, "disagree": 0}, "on_each_pair's_order": {"agree": 28, "disagree": 0}}, "PBEsol against r²SCAN": {"on_each_member's_sign": {"agree": 8, "disagree": 0}, "on_each_pair's_order": {"agree": 28, "disagree": 0}, "mean_difference": -112.0, "mean_absolute_difference_as_percent_of_the_mean_size": 4.8, "mean_absolute_difference_in_changes_between_members_as_percent_of_their_mean_size": 6.9}, "RPBE against r²SCAN": {"on_each_member's_sign": {"agree": 8, "disagree": 0}, "on_each_pair's_order": {"agree": 28, "disagree": 0}, "mean_difference": -57.8, "mean_absolute_difference_as_percent_of_the_mean_size": 2.5, "mean_absolute_difference_in_changes_between_members_as_percent_of_their_mean_size": 5.3}, "HSE06 against r²SCAN": {"on_each_member's_sign": {"agree": 7, "disagree": 0}, "on_each_pair's_order": {"agree": 21, "disagree": 0}, "mean_difference": 22.7, "mean_absolute_difference_as_percent_of_the_mean_size": 1.0, "mean_absolute_difference_in_changes_between_members_as_percent_of_their_mean_size": 1.5}}}]}